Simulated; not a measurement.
{"formula": "Bi2CmTiNbO9", "space_group": "P2_1", "property": "magnetic ground state among collinear orders", "method": {"name": "r²SCAN", "program": "dft", "known_error": "On compounds of Ce, Yb and the actinides in our tests, it told rightly whether a magnet has a net moment or is an antiferromagnet in 29 of 41, and gave moments to 30 of 43 that have no magnetic order."}, "notes": ["The moments are spins alone, and a site's is that within a sphere whose radius is about 0.4 of its atom's shortest bond.", "The values with spin–orbit coupling rest on a further run, with no atom moved and the spins started along c. All the others leave it out.", "Nearly all the compounds of Cm from which the hull is built are copies of like elements' compounds, so a missing competing phase is likelier than usual.", "With spin–orbit coupling a gap in r²SCAN is usually too narrow, so it needn't be nearer the real one than the gap without."], "caution": "Some of these results are doubtful; see the notes after them.", "values": {"magnetic_order": "antiferromagnetic", "kind_of_order_is_decided_in_this_method": true, "net_moment_μB_per_formula_unit": 0.0, "site_moments_μB": {"Cm": [6.39, -6.39]}, "with_spin_orbit": {"sizes_of_spin_moments_μB": {"Cm": 6.21}}, "without_it_on_the_same_k_points": {"sizes_of_spin_moments_μB": {"Cm": 6.39}}, "list_of_orders": [{"order": "spins opposed in all of the Cm–Cm pairs at 3.80 Å, all at 3.88 Å and all at 12.86 Å", "energy_meV_per_magnetic_atom": -9.5}, {"order": "the ground state's order (spins opposed in all of the Cm–Cm pairs at 3.80 Å, all at 3.88 Å and none at 12.86 Å)", "energy_meV_per_magnetic_atom": -9.5}, {"order": "spins opposed in all of the Cm–Cm pairs at 3.80 Å, none at 3.88 Å and none at 12.86 Å", "energy_meV_per_magnetic_atom": -5.3}, {"order": "spins opposed in all of the Cm–Cm pairs at 3.80 Å, none at 3.88 Å and all at 12.86 Å", "energy_meV_per_magnetic_atom": -5.3}, {"order": "parallel spins", "energy_meV_per_magnetic_atom": 0}]}, "structure": {"cell": {"a": 5.411, "b": 5.449, "c": 12.856, "beta": 101.75}, "sites": [["Bi", "2a", 0.0226, 0.0094, 0.1016], ["Bi", "2a", 0.4265, 1, 0.8975], ["Cm", "2a", 0.2446, 0.0432, 0.4999], ["Ti", "2a", 0.3336, 0.5731, 0.6709], ["Nb", "2a", 0.1751, 0.5767, 0.3294], ["O", "2a", 0.0266, 0.8129, 0.6237], ["O", "2a", 0.0231, 0.582, 0.1865], ["O", "2a", 0.0949, 0.3139, 0.6243], ["O", "2a", 0.2367, 0.78, 0.9988], ["O", "2a", 0.2623, 0.2805, 0.999], ["O", "2a", 0.3285, 0.5904, 0.8095], ["O", "2a", 0.3276, 0.6103, 0.4991], ["O", "2a", 0.367, 0.892, 0.3284], ["O", "2a", 0.4691, 0.3887, 0.3286]], "relaxed_in": "r²SCAN", "starting_structure": "a guess, made by putting other elements into another crystal's structure, with its cell estimated from like compounds, by learned potentials and a fit to DFT's volumes"}, "ground_state": {"method": "r²SCAN", "program": "dft", "energy_above_hull_meV_per_atom": 0}, "notes_on_the_results": {"notes": ["By their coarse meshes of k-points, the list's energies can be several meV off.", "Spins are opposed in all of the Cm–Cm pairs at 3.80 Å and in all at 3.88 Å. The spins form alternating (010) layers, 2.7 Å apart.", "This is the lowest state found from 12 collinear starts. The list's distances and energies, per Cm, are from rougher runs with fewer k-points, on the structure relaxed from parallel spins. With the full k-points, and relaxed only where that promised a gain, this state lies 9.5 meV per Cm below parallel spins. Relaxing this order promised next to no gain, so its structure is the one to which the parallel start relaxed. The list leaves out further states, from −4.7 up.", "Without spin–orbit coupling, a wide gap in r²SCAN of an oxide of Bi is typically within about 10% of the measured edge of absorption."]}}